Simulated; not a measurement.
{"material": "amorphous Si₆₂Al₃₈ oxynitride with 29% N", "family": "silicate, aluminate and oxynitride glasses", "design": {"Al": 38, "Mg": 0, "Sr": 0, "La": 0, "Y": 0, "Sc": 0, "Ta": 0, "Ti": 0, "nitrogen": 29}, "nominal_atomic_percent": {"Si": 24.02, "Al": 14.72, "O": 43.49, "N": 17.76}, "method": "One small cell of this glass, which a learned potential quenched from the melt. r²SCAN in the DFT code relaxed the atoms without spin, in a cell whose volume the potential had set, and HSE06 was run on the result. A gap lies between a cell's highest filled and lowest empty levels at Γ, so tail and defect states count. The formation energy is from the elements' crystals and O₂ and N₂ molecules, with no correction. The quench is many orders of magnitude faster than any real melt's, and the glass has no hydrogen or pores, so a deposited film may be denser or lighter. This composition may crystallise, unmix or lose nitrogen when it is really melted.", "check_against_measurements": "None of these values has been checked against measurements.", "atoms_in_the_cell": {"Al": 12, "N": 14, "O": 35, "Si": 19}, "shows_crystalline_order": false, "formation_energy_ev_per_atom": -2.369, "r2scan_gap_ev": 3.327, "hse06_gap_ev": 4.249, "relaxation": {"converged": true, "steps": 6, "energy_change_ev": -0.092, "largest_force_left_ev_per_angstrom": 0.034}, "structure_from_the_learned_potential": {"cubic_cell_side_angstrom": 9.966, "positions_angstrom": {"Al": [[7.544, 7.339, 2.532], [0.628, 4.27, 4.568], [9.529, 5.281, 2.076], [3.986, 7.185, 7.909], [4.703, 3.759, 0.622], [8.794, 2.631, 6.67], [8.194, 7.196, 7.483], [2.927, 7.993, 2.795], [3.165, 8.993, 5.628], [4.632, 8.036, 0.893], [3.476, 5.421, 5.385], [6.439, 2.251, 8.505]], "N": [[7.188, 5.785, 8.224], [8.423, 1.881, 1.155], [7.552, 2.086, 3.406], [4.476, 5.865, 6.852], [5.513, 0.709, 2.046], [1.697, 7.887, 6.154], [9.719, 7.652, 8.509], [3.159, 1.678, 3.137], [0.73, 6.158, 0.842], [8.087, 6.889, 0.821], [2.993, 4.52, 9.86], [0.352, 0.856, 3.203], [3.417, 9.247, 1.509], [3.495, 2.111, 0.451]], "O": [[0.44, 5.893, 3.729], [0.671, 2.921, 9.827], [7.036, 8.494, 7.344], [5.303, 3.25, 2.367], [1.676, 5.322, 5.656], [6.618, 5.019, 5.652], [1.375, 2.781, 4.829], [3.397, 6.768, 1.344], [7.915, 5.767, 3.414], [2.996, 6.76, 4.19], [4.328, 8.78, 6.98], [1.683, 9.672, 8.012], [5.238, 2.097, 4.803], [4.045, 8.993, 4.055], [3.799, 4.179, 4.289], [5.67, 3.578, 7.743], [2.348, 2.297, 7.96], [8.281, 2.714, 8.449], [6.445, 9.807, 4.485], [2.409, 7.144, 8.795], [5.848, 8.004, 2.393], [5.804, 5.265, 0.554], [0.116, 1.531, 6.798], [6.17, 2.624, 0.262], [9.813, 3.629, 2.84], [2.305, 0.638, 5.616], [0.127, 8.815, 1.102], [8.689, 6.678, 5.86], [9.022, 4.091, 5.51], [7.412, 1.754, 6.166], [5.821, 0.651, 8.353], [8.49, 4.447, 0.489], [1.278, 8.309, 3.492], [5.089, 8.055, 9.145], [8.587, 8.572, 3.169]], "Si": [[1.776, 1.449, 4.089], [9.12, 2.083, 2.721], [9.016, 2.933, 9.935], [2.317, 6.014, 0.291], [9.662, 7.435, 0.268], [4.346, 2.84, 3.68], [5.712, 9.115, 7.923], [1.593, 1.112, 7.158], [3.754, 0.932, 1.626], [2.331, 2.938, 9.515], [6.728, 1.455, 4.756], [1.228, 8.091, 7.798], [5.96, 5.06, 7.188], [7.271, 5.593, 9.921], [8.047, 5.442, 5.074], [0.042, 9.155, 2.719], [1.402, 6.825, 4.795], [6.65, 2.031, 1.809], [5.456, 9.443, 3.254]]}}, "structure_relaxed_by_dft": {"cubic_cell_side_angstrom": 9.966, "positions_angstrom": {"Al": [[7.543, 7.325, 2.566], [0.61, 4.278, 4.547], [9.534, 5.288, 2.019], [3.974, 7.202, 7.896], [4.713, 3.761, 0.63], [8.787, 2.628, 6.664], [8.18, 7.203, 7.499], [2.922, 7.989, 2.786], [3.156, 9.022, 5.635], [4.621, 8.068, 0.882], [3.463, 5.4, 5.415], [6.431, 2.249, 8.519]], "N": [[7.178, 5.802, 8.251], [8.428, 1.868, 1.147], [7.562, 2.073, 3.402], [4.471, 5.857, 6.877], [5.515, 0.706, 2.04], [1.703, 7.886, 6.141], [9.714, 7.667, 8.51], [3.162, 1.686, 3.139], [0.76, 6.168, 0.822], [8.14, 6.84, 0.876], [3.017, 4.524, 9.818], [0.357, 0.86, 3.196], [3.401, 9.254, 1.521], [3.504, 2.123, 0.456]], "O": [[0.424, 5.897, 3.704], [0.683, 2.909, 9.795], [7.034, 8.513, 7.356], [5.303, 3.262, 2.382], [1.655, 5.33, 5.64], [6.609, 4.944, 5.707], [1.361, 2.791, 4.822], [3.416, 6.766, 1.316], [7.854, 5.77, 3.468], [2.984, 6.734, 4.156], [4.331, 8.787, 6.975], [1.685, 9.683, 8.0], [5.259, 2.088, 4.795], [4.038, 8.998, 4.07], [3.779, 4.159, 4.311], [5.635, 3.575, 7.788], [2.384, 2.3, 7.944], [8.261, 2.715, 8.437], [6.452, 9.794, 4.477], [2.407, 7.173, 8.778], [5.855, 8.018, 2.391], [5.834, 5.246, 0.582], [0.114, 1.54, 6.83], [6.19, 2.642, 0.276], [9.816, 3.638, 2.82], [2.284, 0.653, 5.611], [0.13, 8.825, 1.102], [8.647, 6.68, 5.879], [9.016, 4.089, 5.498], [7.419, 1.723, 6.168], [5.788, 0.659, 8.379], [8.522, 4.431, 0.46], [1.275, 8.304, 3.483], [5.092, 8.052, 9.135], [8.597, 8.563, 3.176]], "Si": [[1.775, 1.47, 4.075], [9.125, 2.087, 2.703], [9.029, 2.907, 9.911], [2.34, 6.006, 0.264], [9.683, 7.445, 0.272], [4.356, 2.838, 3.685], [5.708, 9.132, 7.92], [1.596, 1.127, 7.16], [3.768, 0.944, 1.621], [2.353, 2.936, 9.502], [6.742, 1.44, 4.75], [1.224, 8.102, 7.79], [5.948, 5.053, 7.228], [7.289, 5.575, 9.938], [8.011, 5.428, 5.1], [0.042, 9.16, 2.713], [1.404, 6.813, 4.769], [6.657, 2.032, 1.813], [5.445, 9.448, 3.252]]}}, "run_times": ["a learned potential's quench at 7 K/ps in LAMMPS, 4 melts to a run, 4 runs (400 atoms): 3,858 to 5,163 s each on 4 vCPUs (AMD EPYC).", "a learned potential's quench of 6 small cells in LAMMPS (80 atoms): 216 s on 4 vCPUs (AMD EPYC).", "r²SCAN relaxation, 6 runs (80 atoms): 24 to 56 s each on 16 vCPUs (Intel Xeon).", "r²SCAN single point, 6 runs (80 atoms): 7 to 13 s each on 16 vCPUs (Intel Xeon).", "HSE06 single point, 6 runs (80 atoms): 21 to 51 s each on 16 vCPUs (Intel Xeon)."]}